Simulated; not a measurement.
{"material": "Pbam Bi₂Al₄O₉(100) on Cmcm SnSe(010)", "family": "junctions of semiconductors and insulators", "design": {"substrate": "SnSe Cmcm", "film": "Bi2Al4O9", "fit": 1}, "method": "One abrupt interface between two stoichiometric slabs in vacuum, at 0 K, with the film strained to the substrate. Indices are on the axes of each space group's standard setting. Each crystal was relaxed beforehand in r²SCAN+rVV10 in VASP. The learned potential PET-MAD ranked its faces and endings, and with D3 chose the arrangement, and but for magnetic metals and some other magnets set the film's thinning and inner displacements and each slab's far face, which DFT holds as they are. r²SCAN+rVV10 in our DFT code (PAW, 480 eV, dipole correction) relaxed up to 6 Å on each side of the interface, and the same atoms of each slab alone, for up to three pairs of endings. The values are those of the pair with the highest work of separation less the cost of its two cuts, which is the potential's less what the bare slabs gain in DFT. Band edges are those of the unstrained bulk crystals in HSE06, plus any spin–orbit shift from r²SCAN in VASP, lined up by the atoms' potentials in each slab's middle, and followed to the interface along any field there.", "check_against_measurements": {"summary": "The valence offsets were compared with published measurements on 103 pairs, whatever face was measured, and the conduction offsets on 40, many of them derived from measured gaps. They were 0.91 and 0.93 eV off (root mean square). Half of the valence offsets were within 0.38 eV, but 19 missed by over 1 eV, and the worst by 3.9 eV. Sorted afterwards, those with a face that is said to be made neutral by a partly filled plane, or with a warning of a field, did no better than predicting no change, and those with a gap of over 6 eV were about 1.2 eV off. The work and the dipole are unchecked. About a fifth of the library was added after this comparison: most of its magnets, ordered alloys and semimetals, every crystal of over 24 atoms, and those with Pr, Nd or a noble gas.", "properties": {"valence offset": {"bar": "missed, with a mean error in a change of 0.92 eV, against a bar of 0.35 and 1.76 for predicting no change", "least_change_taken_as_resolved": "0.95 eV"}, "conduction offset": {"bar": "missed, with a mean error in a change of 0.70 eV, against a bar of 0.35 and 1.42 for predicting no change", "least_change_taken_as_resolved": "0.95 eV"}}}, "known_limit": "Our DFT code often warns that a k-mesh, which is shifted off Γ, lacks the crystal's symmetry. For 107 bulk crystals with that warning, the HSE06 gaps were within 0.1 eV of VASP's. Its effect on the slabs is untested.", "warnings": ["Only those faces of Bi₂Al₄O₉ that have small cells were tried, so it may have one of lower energy.", "Nothing tests how far the two crystals would react in time, or whether this interface could be grown. Other faces, endings or oxygen contents can give very different values."], "substrate": {"formula": "SnSe", "space_group": "Cmcm", "lattice_lengths_A": [4.255, 11.738, 4.228], "face": "(010)", "cells_in_the_ending": 1, "outer_planes_before_relaxing": "SnSe, SnSe at 2.8 Å", "on_the_relaxed_bare_face": "each element's outermost atom lies at a depth of 0.0 Å for Sn and 0.3 Å for Se", "hse06_gap_eV": 0.49, "r2scan_rvv10_gap_without_spin_orbit_coupling_eV": 0.32, "spin_orbit_coupling_included": true, "bare_ionisation_energy_eV": 4.45, "bare_electron_affinity_eV": 3.96}, "film": {"formula": "Bi2Al4O9", "space_group": "Pbam", "lattice_lengths_A": [7.695, 8.102, 5.677], "face": "(100)", "cells_in_the_ending": 1, "outer_planes_before_relaxing": "Bi, AlO₄ at 1.5 Å, Al₂O at 2.6 Å", "on_the_relaxed_bare_face": "each element's outermost atom lies at a depth of 0.0 Å for Bi, 0.8 Å for O and 2.0 Å for Al", "note": "The lattice lengths are the unstrained crystal's, and the bare levels the strained film's.", "hse06_gap_eV": 3.86, "r2scan_rvv10_gap_without_spin_orbit_coupling_eV": 3.17, "spin_orbit_coupling_included": true, "bare_ionisation_energy_eV": 6.04, "bare_electron_affinity_eV": 2.18}, "fit": "3 cells of Bi₂Al₄O₉(100) on 8 of SnSe(010), with [010] along [001], in 143.9 Å² and 353 atoms; the film is strained by +4.4% and −0.1% in the plane and −1.8% along its normal", "values": {"valence_offset_eV": -1.53, "conduction_offset_eV": 1.84, "work_of_separation_J_per_m2": 0.2, "shortest_distance_across_A": 3.38, "interface_dipole_eV": 0.06, "alignment": "straddling (type I), with the lower conduction edge in SnSe and the higher valence edge in SnSe"}, "standard_errors": {}, "definitions": {"valence_offset_eV": "The film's valence edge less the substrate's.", "conduction_offset_eV": "The film's conduction edge less the substrate's.", "work_of_separation_J_per_m2": "The energy to part the interface into two relaxed slabs, with the film still strained.", "shortest_distance_across_A": "The shortest distance between an atom of the substrate and one of the film.", "interface_dipole_eV": "How far joining raises the film's levels against the substrate's, from where a common vacuum level puts them."}, "search": ["the learned potential PET-MAD, with D3's dispersion, relaxed 32 placings, and has a work of separation of 0.20 J/m² for this one", "SnSe ends, before relaxing and in one cell of its face, in SnSe, SnSe at 2.8 Å", "Bi₂Al₄O₉ ends, before relaxing and in one cell of its face, in Bi, AlO₄ at 1.5 Å, Al₂O at 2.6 Å"], "other_endings": [], "bonding": "shortest distance across 3.38 Å (Bi–Se, the film's atom first); contacts within 1.17 times their covalent radii and 0.7 Å of both atoms' shortest: none", "structure": {"cell_A": [[8.457, 0.0, 0.0], [0.0, 17.021, 0.0], [0.0, 0.0, 57.6]], "symbols": "Sn Se Se Sn Sn Se Se Sn Sn Se Se Sn Sn Se Se Sn Sn Se Se Sn Sn Se Se Sn Sn Se Se Sn Sn Se Se Sn Sn Se Se Sn Sn Se Se Sn Sn Se Se Sn Sn Se Se Sn Sn Se Se Sn Sn Se Se Sn Sn Se Se Sn Sn Se Se Sn Sn Se Se Sn Sn Se Se Sn Sn Se Se Sn Sn Se Se Sn Sn Se Se Sn Sn Se Se Sn Sn Se Se Sn Sn Se Se Sn Sn Se Se Sn Sn Se Se Sn Sn Se Se Sn Sn Se Se Sn Sn Se Se Sn Sn Se Se Sn Sn Se Se Sn Sn Se Se Sn Bi Al O O O O Al Al O O O O O Al Bi Bi Al O O O O Al Al O O O O O Al Bi Bi Al O O O O Al Al O O O O O Al Bi Bi Al O O O O Al Al O O O O O Al Bi Bi Al O O O O Al Al O O O O O Al Bi Bi Al O O O O Al Al O O O O O Al Bi Bi Al O O O O Al Al O O O O O Al Bi Bi Al O O O O Al Al O O O O O Al Bi Bi Al O O O O Al Al O O O O O Al Bi Bi Al O O O O Al Al O O O O O Al Bi Bi Al O O O O Al Al O O O O O Al Bi Bi Al O O O O Al Al O O O O O Al Bi Bi Al O O O O Al Al O O O O O Al Bi Bi Al O O O O Al Al O O O O O Al Bi Bi Al O O O O Al Al O O O O O Al Bi", "substrate_atoms": 128, "positions_from_the_learned_potential_A": [[0.92, 16.85, 7.0], [3.19, 2.06, 7.25], [1.07, 16.94, 9.7], [3.02, 1.94, 9.95], [1.06, 2.13, 12.94], [3.17, 0.0, 13.19], [1.06, 2.13, 15.65], [3.17, 0.0, 15.89], [1.06, 0.0, 18.81], [3.17, 2.13, 19.05], [1.06, 0.0, 21.51], [3.17, 2.13, 21.76], [1.02, 2.42, 24.72], [3.13, 4.23, 25.01], [0.99, 2.09, 27.42], [3.05, 0.15, 27.7], [0.92, 4.09, 7.0], [3.19, 6.31, 7.25], [1.07, 4.18, 9.7], [3.02, 6.19, 9.95], [1.06, 6.38, 12.94], [3.17, 4.26, 13.19], [1.06, 6.38, 15.65], [3.17, 4.26, 15.89], [1.06, 4.26, 18.81], [3.17, 6.38, 19.05], [1.06, 4.26, 21.51], [3.17, 6.38, 21.76], [0.9, 6.58, 24.65], [3.31, 8.67, 25.06], [1.23, 6.55, 27.34], [3.16, 4.49, 27.72], [0.92, 8.34, 7.0], [3.19, 10.57, 7.25], [1.07, 8.43, 9.7], [3.02, 10.45, 9.95], [1.06, 10.64, 12.94], [3.17, 8.51, 13.19], [1.06, 10.64, 15.65], [3.17, 8.51, 15.89], [1.06, 8.51, 18.81], [3.17, 10.64, 19.05], [1.06, 8.51, 21.51], [3.17, 10.64, 21.76], [1.02, 10.93, 24.66], [3.13, 12.74, 25.07], [1.02, 10.55, 27.35], [3.06, 8.64, 27.79], [0.92, 12.6, 7.0], [3.19, 14.82, 7.25], [1.07, 12.69, 9.7], [3.02, 14.71, 9.95], [1.06, 14.89, 12.94], [3.17, 12.77, 13.19], [1.06, 14.89, 15.65], [3.17, 12.77, 15.89], [1.06, 12.77, 18.81], [3.17, 14.89, 19.05], [1.06, 12.77, 21.51], [3.17, 14.89, 21.76], [0.92, 15.05, 24.73], [3.31, 0.16, 25.0], [1.19, 15.06, 27.44], [3.15, 13.04, 27.79], [5.15, 16.85, 7.0], [7.42, 2.06, 7.25], [5.3, 16.94, 9.7], [7.25, 1.94, 9.95], [5.29, 2.13, 12.94], [7.4, 0.0, 13.19], [5.29, 2.13, 15.65], [7.4, 0.0, 15.89], [5.29, 0.0, 18.81], [7.4, 2.13, 19.05], [5.29, 0.0, 21.51], [7.4, 2.13, 21.76], [5.13, 2.31, 24.69], [7.54, 4.42, 25.01], [5.41, 2.3, 27.42], [7.32, 0.27, 27.61], [5.15, 4.09, 7.0], [7.42, 6.31, 7.25], [5.3, 4.18, 9.7], [7.25, 6.19, 9.95], [5.29, 6.38, 12.94], [7.4, 4.26, 13.19], [5.29, 6.38, 15.65], [7.4, 4.26, 15.89], [5.29, 4.26, 18.81], [7.4, 6.38, 19.05], [5.29, 4.26, 21.51], [7.4, 6.38, 21.76], [5.23, 6.69, 24.73], [7.35, 8.49, 25.03], [5.25, 6.32, 27.44], [7.24, 4.38, 27.69], [5.15, 8.34, 7.0], [7.42, 10.57, 7.25], [5.3, 8.43, 9.7], [7.25, 10.45, 9.95], [5.29, 10.64, 12.94], [7.4, 8.51, 13.19], [5.29, 10.64, 15.65], [7.4, 8.51, 15.89], [5.29, 8.51, 18.81], [7.4, 10.64, 19.05], [5.29, 8.51, 21.51], [7.4, 10.64, 21.76], [5.13, 10.79, 24.76], [7.53, 12.92, 25.02], [5.44, 10.8, 27.46], [7.37, 8.75, 27.76], [5.15, 12.6, 7.0], [7.42, 14.82, 7.25], [5.3, 12.69, 9.7], [7.25, 14.71, 9.95], [5.29, 14.89, 12.94], [7.4, 12.77, 13.19], [5.29, 14.89, 15.65], [7.4, 12.77, 15.89], [5.29, 12.77, 18.81], [7.4, 14.89, 19.05], [5.29, 12.77, 21.51], [7.4, 14.89, 21.76], [5.22, 15.15, 24.71], [7.35, 16.98, 24.94], [5.24, 14.86, 27.43], [7.24, 12.93, 27.71], [3.18, 16.78, 50.6], [4.4, 2.6, 48.52], [1.49, 16.79, 49.4], [1.45, 2.61, 49.22], [3.92, 1.13, 49.29], [3.97, 4.08, 49.3], [1.72, 4.01, 48.22], [1.74, 1.21, 48.23], [6.01, 2.59, 47.94], [0.21, 3.98, 47.17], [0.23, 1.24, 47.17], [3.04, 2.61, 47.21], [2.47, 16.79, 47.14], [7.51, 2.61, 47.06], [4.73, 16.8, 46.88], [0.49, 16.79, 45.63], [3.41, 2.61, 45.45], [6.77, 16.79, 45.48], [6.95, 2.61, 45.4], [4.48, 4.03, 45.27], [4.48, 1.19, 45.28], [6.26, 1.25, 44.37], [6.25, 3.97, 44.37], [2.02, 2.61, 44.37], [8.01, 1.2, 43.44], [8.0, 4.01, 43.43], [5.55, 2.61, 43.31], [5.7, 16.8, 43.26], [0.66, 2.61, 43.27], [3.52, 16.78, 43.13], [7.75, 16.79, 41.83], [4.89, 2.6, 41.69], [1.47, 16.8, 41.7], [1.32, 2.62, 41.64], [3.78, 1.2, 41.52], [3.77, 4.0, 41.53], [2.02, 3.97, 40.59], [2.03, 1.25, 40.59], [6.25, 2.61, 40.59], [0.27, 4.02, 39.66], [0.28, 1.22, 39.65], [2.73, 2.61, 39.54], [2.59, 16.79, 39.48], [7.62, 2.62, 39.49], [4.77, 16.8, 39.35], [0.54, 16.81, 38.06], [3.39, 2.62, 37.91], [6.81, 16.78, 37.92], [6.96, 2.61, 37.87], [4.51, 4.02, 37.74], [4.51, 1.22, 37.75], [6.26, 1.25, 36.81], [6.25, 3.97, 36.81], [2.02, 2.61, 36.81], [8.02, 1.21, 35.88], [8.05, 4.07, 36.02], [5.56, 2.61, 35.77], [5.75, 16.77, 35.7], [0.63, 2.64, 35.75], [3.58, 16.79, 35.57], [7.85, 16.72, 34.32], [5.01, 2.64, 34.1], [1.67, 16.93, 34.08], [0.87, 2.88, 33.99], [4.07, 1.12, 33.93], [3.7, 3.87, 33.98], [2.15, 3.82, 32.88], [2.64, 0.92, 32.88], [6.46, 2.9, 33.2], [0.31, 3.96, 31.8], [8.23, 1.0, 32.04], [2.52, 2.35, 31.98], [2.51, 16.53, 31.77], [8.06, 2.61, 32.66], [0.75, 16.9, 30.61], [3.18, 5.43, 50.6], [4.4, 8.28, 48.52], [1.49, 5.44, 49.4], [1.45, 8.28, 49.22], [3.92, 6.8, 49.29], [3.97, 9.76, 49.3], [1.72, 9.68, 48.22], [1.74, 6.88, 48.23], [6.01, 8.26, 47.94], [0.21, 9.65, 47.17], [0.23, 6.92, 47.17], [3.04, 8.28, 47.21], [2.47, 5.44, 47.14], [7.51, 8.28, 47.06], [4.73, 5.45, 46.88], [0.49, 5.45, 45.63], [3.41, 8.28, 45.45], [6.77, 5.44, 45.48], [6.95, 8.28, 45.4], [4.48, 9.7, 45.27], [4.48, 6.87, 45.28], [6.26, 6.92, 44.37], [6.25, 9.64, 44.37], [2.02, 8.28, 44.37], [8.01, 6.88, 43.44], [8.0, 9.69, 43.43], [5.55, 8.28, 43.31], [5.7, 5.45, 43.26], [0.66, 8.28, 43.27], [3.52, 5.44, 43.13], [7.75, 5.44, 41.83], [4.89, 8.28, 41.69], [1.47, 5.45, 41.7], [1.32, 8.29, 41.64], [3.78, 6.87, 41.52], [3.77, 9.68, 41.53], [2.02, 9.65, 40.59], [2.03, 6.92, 40.59], [6.25, 8.28, 40.59], [0.27, 9.69, 39.66], [0.28, 6.89, 39.65], [2.73, 8.28, 39.54], [2.59, 5.44, 39.48], [7.62, 8.29, 39.49], [4.77, 5.46, 39.35], [0.54, 5.46, 38.06], [3.39, 8.29, 37.91], [6.81, 5.43, 37.92], [6.96, 8.28, 37.87], [4.51, 9.69, 37.74], [4.51, 6.89, 37.75], [6.26, 6.92, 36.81], [6.25, 9.64, 36.81], [2.02, 8.28, 36.81], [8.05, 6.91, 35.83], [8.05, 9.74, 36.05], [5.58, 8.28, 35.78], [5.75, 5.42, 35.69], [0.63, 8.35, 35.71], [3.58, 5.38, 35.51], [7.86, 5.39, 34.28], [5.04, 8.31, 34.12], [1.66, 5.57, 33.96], [0.8, 8.74, 33.9], [4.09, 6.79, 33.9], [3.73, 9.54, 34.08], [2.27, 9.48, 33.0], [2.7, 6.57, 32.81], [6.46, 8.58, 33.19], [8.38, 9.56, 31.29], [8.23, 6.72, 32.02], [2.49, 8.06, 32.01], [2.6, 5.23, 31.65], [8.02, 8.38, 32.51], [0.75, 5.58, 30.62], [3.18, 11.11, 50.6], [4.4, 13.95, 48.52], [1.49, 11.11, 49.4], [1.45, 13.96, 49.22], [3.92, 12.48, 49.29], [3.97, 15.43, 49.3], [1.72, 15.36, 48.22], [1.74, 12.55, 48.23], [6.01, 13.93, 47.94], [0.21, 15.33, 47.17], [0.23, 12.59, 47.17], [3.04, 13.96, 47.21], [2.47, 11.12, 47.14], [7.51, 13.95, 47.06], [4.73, 11.12, 46.88], [0.49, 11.12, 45.63], [3.41, 13.96, 45.45], [6.77, 11.12, 45.48], [6.95, 13.96, 45.4], [4.48, 15.37, 45.27], [4.48, 12.54, 45.28], [6.26, 12.59, 44.37], [6.25, 15.32, 44.37], [2.02, 13.96, 44.37], [8.01, 12.55, 43.44], [8.0, 15.36, 43.43], [5.55, 13.96, 43.31], [5.7, 11.13, 43.26], [0.66, 13.96, 43.27], [3.52, 11.11, 43.13], [7.75, 11.12, 41.83], [4.89, 13.95, 41.69], [1.47, 11.13, 41.7], [1.32, 13.96, 41.64], [3.78, 12.55, 41.52], [3.77, 15.35, 41.53], [2.02, 15.32, 40.59], [2.03, 12.6, 40.59], [6.25, 13.96, 40.59], [0.27, 15.37, 39.66], [0.28, 12.56, 39.65], [2.73, 13.95, 39.54], [2.59, 11.11, 39.48], [7.62, 13.96, 39.49], [4.77, 11.13, 39.35], [0.54, 11.13, 38.06], [3.39, 13.96, 37.91], [6.81, 11.11, 37.92], [6.96, 13.95, 37.87], [4.51, 15.36, 37.74], [4.51, 12.56, 37.75], [6.26, 12.59, 36.81], [6.25, 15.32, 36.81], [2.02, 13.96, 36.81], [8.03, 12.58, 35.85], [8.04, 15.41, 36.04], [5.57, 13.95, 35.79], [5.75, 11.1, 35.7], [0.63, 14.01, 35.73], [3.58, 11.11, 35.59], [7.86, 11.06, 34.31], [5.03, 13.98, 34.13], [1.66, 11.32, 34.13], [0.8, 14.38, 33.94], [4.08, 12.46, 33.93], [3.72, 15.21, 34.08], [2.25, 15.17, 33.01], [2.64, 12.26, 32.91], [6.45, 14.29, 33.22], [8.45, 15.21, 31.4], [8.21, 12.35, 32.14], [2.47, 13.72, 32.05], [2.48, 10.86, 31.8], [8.02, 14.02, 32.58], [0.72, 11.31, 30.64]], "relaxed_positions_A": [[0.92, 16.85, 7.0], [3.19, 2.06, 7.25], [1.07, 16.94, 9.7], [3.02, 1.94, 9.95], [1.06, 2.13, 12.94], [3.17, 0.0, 13.19], [1.06, 2.13, 15.65], [3.17, 0.0, 15.89], [1.06, 0.0, 18.81], [3.17, 2.13, 19.05], [1.06, 0.0, 21.51], [3.17, 2.13, 21.76], [1.03, 2.34, 24.72], [3.18, 4.26, 24.99], [1.06, 2.12, 27.42], [3.09, 0.16, 27.68], [0.92, 4.09, 7.0], [3.19, 6.31, 7.25], [1.07, 4.18, 9.7], [3.02, 6.19, 9.95], [1.06, 6.38, 12.94], [3.17, 4.26, 13.19], [1.06, 6.38, 15.65], [3.17, 4.26, 15.89], [1.06, 4.26, 18.81], [3.17, 6.38, 19.05], [1.06, 4.26, 21.51], [3.17, 6.38, 21.76], [0.94, 6.56, 24.61], [3.27, 8.59, 25.02], [1.16, 6.47, 27.28], [3.14, 4.45, 27.69], [0.92, 8.34, 7.0], [3.19, 10.57, 7.25], [1.07, 8.43, 9.7], [3.02, 10.45, 9.95], [1.06, 10.64, 12.94], [3.17, 8.51, 13.19], [1.06, 10.64, 15.65], [3.17, 8.51, 15.89], [1.06, 8.51, 18.81], [3.17, 10.64, 19.05], [1.06, 8.51, 21.51], [3.17, 10.64, 21.76], [1.02, 10.87, 24.62], [3.18, 12.77, 25.05], [1.08, 10.6, 27.3], [3.08, 8.63, 27.74], [0.92, 12.6, 7.0], [3.19, 14.82, 7.25], [1.07, 12.69, 9.7], [3.02, 14.71, 9.95], [1.06, 14.89, 12.94], [3.17, 12.77, 13.19], [1.06, 14.89, 15.65], [3.17, 12.77, 15.89], [1.06, 12.77, 18.81], [3.17, 14.89, 19.05], [1.06, 12.77, 21.51], [3.17, 14.89, 21.76], [0.96, 15.03, 24.73], [3.26, 0.06, 24.98], [1.14, 14.97, 27.44], [3.12, 12.97, 27.76], [5.15, 16.85, 7.0], [7.42, 2.06, 7.25], [5.3, 16.94, 9.7], [7.25, 1.94, 9.95], [5.29, 2.13, 12.94], [7.4, 0.0, 13.19], [5.29, 2.13, 15.65], [7.4, 0.0, 15.89], [5.29, 0.0, 18.81], [7.4, 2.13, 19.05], [5.29, 0.0, 21.51], [7.4, 2.13, 21.76], [5.17, 2.29, 24.68], [7.5, 4.33, 24.97], [5.36, 2.23, 27.39], [7.3, 0.21, 27.6], [5.15, 4.09, 7.0], [7.42, 6.31, 7.25], [5.3, 4.18, 9.7], [7.25, 6.19, 9.95], [5.29, 6.38, 12.94], [7.4, 4.26, 13.19], [5.29, 6.38, 15.65], [7.4, 4.26, 15.89], [5.29, 4.26, 18.81], [7.4, 6.38, 19.05], [5.29, 4.26, 21.51], [7.4, 6.38, 21.76], [5.25, 6.62, 24.7], [7.41, 8.52, 25.01], [5.3, 6.37, 27.4], [7.27, 4.38, 27.64], [5.15, 8.34, 7.0], [7.42, 10.57, 7.25], [5.3, 8.43, 9.7], [7.25, 10.45, 9.95], [5.29, 10.64, 12.94], [7.4, 8.51, 13.19], [5.29, 10.64, 15.65], [7.4, 8.51, 15.89], [5.29, 8.51, 18.81], [7.4, 10.64, 19.05], [5.29, 8.51, 21.51], [7.4, 10.64, 21.76], [5.18, 10.77, 24.74], [7.5, 12.83, 25.01], [5.38, 10.7, 27.44], [7.37, 8.69, 27.74], [5.15, 12.6, 7.0], [7.42, 14.82, 7.25], [5.3, 12.69, 9.7], [7.25, 14.71, 9.95], [5.29, 14.89, 12.94], [7.4, 12.77, 13.19], [5.29, 14.89, 15.65], [7.4, 12.77, 15.89], [5.29, 12.77, 18.81], [7.4, 14.89, 19.05], [5.29, 12.77, 21.51], [7.4, 14.89, 21.76], [5.22, 15.07, 24.7], [7.41, 17.02, 24.93], [5.3, 14.88, 27.42], [7.28, 12.92, 27.7], [3.18, 16.79, 50.55], [4.4, 2.61, 48.47], [1.49, 16.79, 49.35], [1.45, 2.61, 49.17], [3.93, 1.13, 49.24], [3.97, 4.09, 49.25], [1.72, 4.01, 48.17], [1.74, 1.21, 48.18], [6.01, 2.59, 47.89], [0.22, 3.98, 47.13], [0.23, 1.25, 47.12], [3.05, 2.61, 47.16], [2.47, 16.79, 47.09], [7.52, 2.61, 47.02], [4.73, 16.8, 46.84], [0.49, 16.8, 45.58], [3.41, 2.61, 45.4], [6.77, 16.8, 45.44], [6.95, 2.61, 45.35], [4.48, 4.03, 45.22], [4.49, 1.2, 45.23], [6.26, 1.25, 44.32], [6.25, 3.97, 44.32], [2.03, 2.61, 44.32], [8.01, 1.21, 43.39], [8.0, 4.01, 43.38], [5.55, 2.61, 43.27], [5.7, 16.8, 43.21], [0.66, 2.61, 43.22], [3.52, 16.79, 43.08], [7.75, 16.79, 41.78], [4.89, 2.61, 41.64], [1.47, 16.8, 41.65], [1.32, 2.62, 41.6], [3.78, 1.2, 41.47], [3.77, 4.01, 41.48], [2.02, 3.98, 40.54], [2.03, 1.25, 40.54], [6.26, 2.61, 40.54], [0.27, 4.02, 39.61], [0.28, 1.22, 39.61], [2.73, 2.61, 39.49], [2.59, 16.79, 39.43], [7.62, 2.62, 39.44], [4.77, 16.81, 39.3], [0.54, 16.81, 38.01], [3.39, 2.62, 37.86], [6.81, 16.79, 37.87], [6.96, 2.61, 37.82], [4.51, 4.02, 37.7], [4.51, 1.22, 37.7], [6.26, 1.25, 36.76], [6.25, 3.97, 36.76], [2.03, 2.61, 36.76], [8.02, 1.21, 35.83], [8.05, 4.07, 35.96], [5.56, 2.61, 35.72], [5.75, 16.77, 35.64], [0.62, 2.64, 35.7], [3.59, 16.78, 35.52], [7.85, 16.73, 34.27], [5.01, 2.63, 34.05], [1.66, 16.91, 34.01], [0.87, 2.86, 33.94], [4.06, 1.11, 33.87], [3.7, 3.86, 33.92], [2.14, 3.81, 32.82], [2.63, 0.92, 32.82], [6.46, 2.87, 33.14], [0.32, 3.96, 31.76], [8.24, 1.01, 31.95], [2.52, 2.35, 31.91], [2.51, 16.51, 31.71], [8.07, 2.6, 32.6], [0.76, 16.88, 30.54], [3.18, 5.44, 50.55], [4.4, 8.28, 48.47], [1.49, 5.44, 49.35], [1.45, 8.29, 49.17], [3.93, 6.81, 49.24], [3.97, 9.76, 49.25], [1.72, 9.69, 48.17], [1.74, 6.88, 48.18], [6.01, 8.26, 47.89], [0.22, 9.66, 47.13], [0.23, 6.92, 47.12], [3.05, 8.29, 47.16], [2.47, 5.44, 47.09], [7.52, 8.28, 47.02], [4.73, 5.45, 46.84], [0.49, 5.45, 45.58], [3.41, 8.29, 45.4], [6.77, 5.45, 45.44], [6.95, 8.29, 45.35], [4.48, 9.7, 45.22], [4.49, 6.87, 45.23], [6.26, 6.92, 44.32], [6.25, 9.65, 44.32], [2.03, 8.29, 44.32], [8.01, 6.88, 43.39], [8.0, 9.69, 43.38], [5.55, 8.29, 43.27], [5.7, 5.46, 43.21], [0.66, 8.28, 43.22], [3.52, 5.44, 43.08], [7.75, 5.45, 41.78], [4.89, 8.28, 41.64], [1.47, 5.46, 41.65], [1.32, 8.29, 41.6], [3.78, 6.87, 41.47], [3.77, 9.68, 41.48], [2.02, 9.65, 40.54], [2.03, 6.93, 40.54], [6.26, 8.29, 40.54], [0.27, 9.7, 39.61], [0.28, 6.89, 39.61], [2.73, 8.28, 39.49], [2.59, 5.44, 39.43], [7.62, 8.29, 39.44], [4.77, 5.46, 39.3], [0.54, 5.46, 38.01], [3.39, 8.29, 37.86], [6.81, 5.44, 37.87], [6.96, 8.28, 37.82], [4.51, 9.69, 37.7], [4.51, 6.89, 37.7], [6.26, 6.92, 36.76], [6.25, 9.65, 36.76], [2.03, 8.29, 36.76], [8.05, 6.9, 35.78], [8.05, 9.75, 35.99], [5.58, 8.28, 35.73], [5.75, 5.42, 35.63], [0.63, 8.35, 35.67], [3.59, 5.37, 35.46], [7.86, 5.39, 34.24], [5.04, 8.3, 34.07], [1.66, 5.54, 33.89], [0.79, 8.74, 33.85], [4.08, 6.78, 33.86], [3.72, 9.53, 34.03], [2.27, 9.47, 32.95], [2.71, 6.57, 32.76], [6.45, 8.56, 33.13], [8.39, 9.56, 31.24], [8.23, 6.72, 31.96], [2.49, 8.05, 31.95], [2.61, 5.23, 31.58], [8.02, 8.38, 32.46], [0.75, 5.58, 30.58], [3.18, 11.11, 50.55], [4.4, 13.96, 48.47], [1.49, 11.12, 49.35], [1.45, 13.96, 49.17], [3.93, 12.48, 49.24], [3.97, 15.43, 49.25], [1.72, 15.36, 48.17], [1.74, 12.56, 48.18], [6.01, 13.94, 47.89], [0.22, 15.33, 47.13], [0.23, 12.59, 47.12], [3.05, 13.96, 47.16], [2.47, 11.12, 47.09], [7.52, 13.96, 47.02], [4.73, 11.12, 46.84], [0.49, 11.12, 45.58], [3.41, 13.96, 45.4], [6.77, 11.12, 45.44], [6.95, 13.96, 45.35], [4.48, 15.38, 45.22], [4.49, 12.54, 45.23], [6.26, 12.6, 44.32], [6.25, 15.32, 44.32], [2.03, 13.96, 44.32], [8.01, 12.55, 43.39], [8.0, 15.36, 43.38], [5.55, 13.96, 43.27], [5.7, 11.13, 43.21], [0.66, 13.96, 43.22], [3.52, 11.11, 43.08], [7.75, 11.12, 41.78], [4.89, 13.95, 41.64], [1.47, 11.13, 41.65], [1.32, 13.97, 41.6], [3.78, 12.55, 41.47], [3.77, 15.35, 41.48], [2.02, 15.32, 40.54], [2.03, 12.6, 40.54], [6.26, 13.96, 40.54], [0.27, 15.37, 39.61], [0.28, 12.57, 39.61], [2.73, 13.96, 39.49], [2.59, 11.12, 39.43], [7.62, 13.97, 39.44], [4.77, 11.13, 39.3], [0.54, 11.14, 38.01], [3.39, 13.97, 37.86], [6.81, 11.11, 37.87], [6.96, 13.96, 37.82], [4.51, 15.37, 37.7], [4.51, 12.57, 37.7], [6.26, 12.6, 36.76], [6.25, 15.32, 36.76], [2.03, 13.96, 36.76], [8.02, 12.58, 35.8], [8.05, 15.42, 35.99], [5.57, 13.95, 35.74], [5.75, 11.1, 35.65], [0.62, 14.01, 35.68], [3.59, 11.1, 35.54], [7.86, 11.07, 34.26], [5.02, 13.97, 34.08], [1.66, 11.31, 34.07], [0.78, 14.39, 33.88], [4.07, 12.46, 33.88], [3.72, 15.2, 34.03], [2.25, 15.16, 32.96], [2.64, 12.26, 32.86], [6.44, 14.26, 33.16], [8.43, 15.2, 31.31], [8.22, 12.35, 32.07], [2.46, 13.71, 31.99], [2.47, 10.86, 31.74], [8.01, 14.03, 32.52], [0.72, 11.3, 30.59]], "largest_force_eV_per_A": 0.078}, "run_times": ["structure search with the learned potential PET-MAD and D3 (353 atoms): 1,442 s on 16 vCPUs (AMD EPYC).", "r²SCAN+rVV10 potentials and edges of a bulk crystal in our DFT code, 2 runs (4 to 30 atoms): 6 to 7 s each on 16 vCPUs (AMD EPYC).", "HSE06 band edges of a bulk crystal in our DFT code (4 atoms): 9 s on 16 vCPUs (AMD EPYC).", "HSE06 band edges of a bulk crystal in our DFT code (30 atoms): 16 s on 60 vCPUs (AMD EPYC).", "r²SCAN+rVV10 relaxation of a slab in our DFT code (353 atoms): 3,448 s on 60 vCPUs (AMD EPYC).", "r²SCAN+rVV10 single point of a slab in our DFT code (353 atoms): 706 s on 60 vCPUs (Intel Xeon).", "r²SCAN+rVV10 relaxation of a slab in our DFT code, 2 runs (128 to 225 atoms): 219 to 585 s each on 16 vCPUs (Intel Xeon).", "r²SCAN+rVV10 single point of a slab in our DFT code, 2 runs (128 to 225 atoms): 262 to 416 s each on 16 vCPUs (Intel Xeon)."]}